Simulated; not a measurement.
{"film": "amorphous Ga–Sn–Zn oxide (Ga:Sn:Zn = 1:2:4)", "defect": "an oxygen vacancy", "series": "Oxygen vacancies in amorphous Ga–Sn–Zn oxide (Ga:Sn:Zn = 1:2:4), from site to site", "method": "Plane-wave PAW DFT in our DFT code, at the one k-point (¼, ¼, ¼) and at the film's own fixed lattice. r²SCAN found the structures, with the middle of a smooth cutoff at 330 eV in the searches and then at 540 eV. HSE06, DD-PBE0 and HISS are single points at those structures, at 510 eV. DD-PBE0 has 1/ε∞ = 0.275 of exact exchange, by the film's calculated ε∞, and HISS is a double range-separated hybrid. An even number of electrons was relaxed without spin, and then tested for a lower magnetic state in r²SCAN, but in the hybrids only at saddles with a narrow gap. \"HSE06, relaxed\" is no single point, but has each structure converged again in HSE06. At each charge DFT relaxed starting structures about the site, and for a full shell that stayed there a learned potential proposed more. The lowest form at the site was taken, which needn't be the lowest in the cell. Where hops were searched, it then settled, step by step, into any lower minimum that it reaches with its electrons kept, either over less than 0.2 eV or, if that minimum is no hop away, by a way no higher than its lowest hop. Values are for the settled form unless they say otherwise. A vacancy lies at that O site of the perfect film which is left over when all O are matched to those by the least movement, so it can move while trapped electrons stay on some of the same metals. An ionised one often settles at another site, and its main level then includes that move. Annealing, which wasn't done, would let an ionised one find lower sites and the glass close up further about it, and so raise its levels. Where no other start held two electrons, some moved metals or an O by 1 to 3 Å to make room for them, and how fast such a form arises is unknown. A hop moves an O or H by over 1.5 Å to another site, or changes what an H is bonded to. It keeps any trapped electrons at every minimum and saddle on its way, and in r²SCAN has a barrier back of at least 0.15 eV. Its barrier is r²SCAN's highest saddle over the start, with no zero-point energy or correction for images. Where it has several, those within 0.1 eV of that one were tested too, and some lower ones, as where its prefactor is large. Its rate adds the waiting time over any of them that lengthens the wait by a quarter or more in some method. An untested one may still be the slowest. A rate is along that one way, and counts no time in any minimum but the start. A hop's end may fall further. A single hop may be undone, so these aren't the activation energies of diffusion. Climbing-image nudged elastic bands (NEBs) ran towards the likeliest neighbouring minima. A saddle was sought at each hump, and any that converged was relaxed down both sides, until saddles, or NEBs with no hump, joined the two ends, or a few rounds had run. The lowest hops found are given, with each sort of end in turn. Rates are from harmonic transition-state theory with quantum modes and no thermal expansion, times Skodje and Truhlar's tunnelling factor for a parabolic barrier. A prefactor is one saddle's rate divided by exp(−barrier/kT), so it includes the zero-point energy, which the barrier leaves out. Every method's rate has r²SCAN's prefactor, in which any other mode within 15 cm⁻¹ of zero counts as 15. The modes are the whole cell's, at the lower cutoff. Structures and charges are r²SCAN's. A metal counts as bonded to O and to H within 2.35 and 2.2 Å for Ga, 2.6 and 2.35 Å for Sn and 2.5 and 2.25 Å for Zn. A bond to O is broken or made if it passes that by 0.15 Å on both sides. Coordinates are in Å from the O, the vacant site, the H or the middle of two H.", "film's_making": "The film is modelled by 6 cubic and periodic cells of 165 atoms, with no surface and no hydrogen of their own. They're fully oxidised (Ga at +3, Sn at +4, Zn at +2), so no cation dopes them, and they have no carriers. A learned potential cooled each from a melt, at 30 K/ps from 1,900 to 700 K, at no pressure. Its cations began mixed at random, and cells so small can't show whether they would separate. r²SCAN relaxed the cells to zero pressure, though a cube keeps a shear stress, mostly of 1 to 2 GPa, and aged them: it put a vacancy (neutral, and +2) or a proton at each O, or a hydride beside each metal atom, relaxed, undid that and relaxed again, and kept forms that were over 0.04 eV lower with no O–O or metal–metal bond. A wider search can still find lower ones. A sputtered or ALD film isn't made so, and its structure may differ.", "known_errors": "A random sample of defects was repeated, across some tens of amorphous oxides of In or Sn with various other cations. At the same structures, 55 r²SCAN barriers differed in VASP by 0.04 eV (root mean square; 5% of their mean). Against the RPA at the same structures, 227 barriers differed by 14% of their mean in r²SCAN, 8% in HSE06, 7% in DD-PBE0 and 18% in HISS (root mean squares). On average r²SCAN's were 7% lower, and HISS's 7% higher. The following tests are of the same methods in amorphous In–Ga–Zn oxides, and not in this film. At 34 sites r²SCAN's search was repeated with twice the effort and another seed. Of their 50 lowest barriers, 37 stayed within 0.05 eV. The rest moved by a median of 24%, and three several-fold, mostly as the defect began in another form. At the full cutoff and with opposite finite differences, 12 hops' r²SCAN prefactors moved by 0.08 of a decade (root mean square; 20%), but the harmonic approximation itself wasn't tested. Converged again in cells eight times as large, in r²SCAN at the lower cutoff, 61 barriers moved by 0.10 eV (root mean square; 12% of their mean), and most where the defect rearranges the film widely. Nine more had saddles whose filled level lay over r²SCAN's conduction edge or within 0.3 eV of it, and at least four of those ionised. Even with their electrons kept at the defect, the nine fell by 25% on average (17% in HSE06 at those structures), and two by over 75%. ", "lab_check": "Nothing that this method gives for defects in this film has been checked against measurements. Against six measured amorphous oxides with Sn or Mg, HSE06's gaps were on average 31% too narrow, and HISS's and DD-PBE0's 12 and 15% off (root mean squares). What follows is of the same method in oxides of In, Ga and Zn alone. We found no measured barrier or rate that is known to be this defect's, so these values are unchecked. Models of films' anneals and transistors' drift that were built on like calculations have missed their tests against measurements.", "cell": {"atoms": "Ga10 Sn20 Zn40 O95", "side_Å": 12.71, "film's_density_g/cm³": 5.86}, "site": "cell 3, site 75 (GaSn2), an O that was chosen at random, apart from its cell's others", "charges": [{"charge": "+2", "start": {"vacant_O_site_in_the_perfect_film": {"its_metals_(and_how_many_O_each_has)": "Ga at 1.95 Å (5 O), Sn at 2.03 Å (5 O), Sn at 2.07 Å (6 O)", "Bader_charge_e": -1.32, "electron's_potential_energy_over_the_mean_at_O_eV": -0.06}}, "search": "11 relaxations at neighbouring places, 23 NEBs and 20 saddles", "hops": [{"hop": "the vacancy moves", "saddles_on_the_way": 2, "film's_change": {"furthest_move": "O by 3.08 Å", "move_over_0.5_Å": "2 O, 1 Sn and 3 Zn", "bonds_broken": "2 Sn–O and 3 Zn–O", "bonds_made": "2 Ga–O, 1 Sn–O and 2 Zn–O"}, "saddle": {"its_unstable_mode_moves_most": "O", "moving_O's_metals": "Sn at 1.96 Å (5 O), Sn at 2.26 Å (6 O)", "atoms_within_3.5_Å_of_the_moving_O_xyz": "O 0.00 0.00 0.00; Sn 1.21 1.41 0.64; Sn -1.17 -0.11 -1.93; Ga 0.81 -2.15 -0.56; Zn -1.82 -1.35 1.09; O 0.54 -1.31 -2.15; O -2.56 -0.65 -0.56; O -0.80 -2.63 0.18; O -0.05 1.70 2.31; O 2.38 1.38 -1.00; O -0.13 1.16 -3.04; Zn 1.72 0.76 -2.77; O 2.87 0.63 1.68", "imaginary_wavenumber_cm⁻¹": 85}, "end": {"metals_about_the_emptied_site": "Sn2Zn"}, "end_over_the_start_eV": {"r²SCAN": -0.05, "HSE06": -0.02, "DD-PBE0": -0.01, "HISS": 0.08, "HSE06, relaxed": -0.03}, "barrier_eV": {"r²SCAN": 0.23, "HSE06": 0.26, "DD-PBE0": 0.29, "HISS": 0.41, "HSE06, relaxed": 0.26}, "barrier's_range_across_methods": {"eV": 0.18, "percent_of_their_mean": 63}, "zero-point_change_eV": -0.07, "other_saddles_that_slow_it": [{"over_r²SCAN's_highest_eV": {"r²SCAN": -0.04, "HSE06": -0.08, "DD-PBE0": -0.09, "HISS": -0.17}, "imaginary_wavenumber_cm⁻¹": 40, "zero-point_change_eV": -0.04, "prefactor_THz": {"100 °C": 91.0, "250 °C": 83.0, "400 °C": 80.0}}], "rates": {"100 °C": {"prefactor_THz": 270.0, "log10_of_the_rate_per_second": {"r²SCAN": 11.1, "HSE06": 10.8, "DD-PBE0": 10.5, "HISS": 8.9, "HSE06, relaxed": 10.8}, "range_in_decades": 2.2}, "250 °C": {"prefactor_THz": 210.0, "log10_of_the_rate_per_second": {"r²SCAN": 11.8, "HSE06": 11.6, "DD-PBE0": 11.4, "HISS": 10.4, "HSE06, relaxed": 11.6}, "range_in_decades": 1.5}, "400 °C": {"prefactor_THz": 200.0, "log10_of_the_rate_per_second": {"r²SCAN": 12.2, "HSE06": 12.1, "DD-PBE0": 12.0, "HISS": 11.2, "HSE06, relaxed": 12.1}, "range_in_decades": 1.1}}, "notes": ["Its rates count the other saddle given too, while the barrier and the prefactor beside them are those of r²SCAN's highest alone. A height over it is from single points at both saddles, as the search left them, with spin tested only at a narrow gap. Relaxed HSE06 takes HSE06's."]}, {"hop": "the vacancy moves", "saddles_on_the_way": 2, "film's_change": {"furthest_move": "O by 1.91 Å", "move_over_0.5_Å": "9 O, 2 Sn and 7 Zn", "bonds_broken": "2 Sn–O and 6 Zn–O", "bonds_made": "1 Ga–O, 3 Sn–O and 6 Zn–O"}, "saddle": {"its_unstable_mode_moves_most": "O", "moving_O's_metals": "Ga at 1.75 Å (4 O), Sn at 1.89 Å (5 O)", "atoms_within_3.5_Å_of_the_moving_O_xyz": "O 0.00 0.00 0.00; Ga -1.37 -0.70 -0.84; Sn 1.33 0.35 1.30; O 0.64 2.31 1.62; O -1.72 0.30 -2.31; O 2.89 0.70 0.19; O -1.13 -2.55 -1.12; O 0.53 0.02 3.04; O -2.96 -1.05 0.04; Sn -1.03 2.94 0.44; O 0.14 2.92 -1.18; O -2.65 2.02 -0.30", "imaginary_wavenumber_cm⁻¹": 104}, "end": {"metals_about_the_emptied_site": "GaSnZn"}, "end_over_the_start_eV": {"r²SCAN": 0.12, "HSE06": 0.1, "DD-PBE0": 0.11, "HISS": 0.17, "HSE06, relaxed": 0.11}, "barrier_eV": {"r²SCAN": 0.38, "HSE06": 0.37, "DD-PBE0": 0.38, "HISS": 0.43, "HSE06, relaxed": 0.34}, "barrier's_range_across_methods": {"eV": 0.09, "percent_of_their_mean": 24}, "zero-point_change_eV": -0.05, "rates": {"100 °C": {"prefactor_THz": 510.0, "log10_of_the_rate_per_second": {"r²SCAN": 9.6, "HSE06": 9.7, "DD-PBE0": 9.5, "HISS": 8.9, "HSE06, relaxed": 10.2}, "range_in_decades": 1.3}, "250 °C": {"prefactor_THz": 450.0, "log10_of_the_rate_per_second": {"r²SCAN": 11.0, "HSE06": 11.1, "DD-PBE0": 11.0, "HISS": 10.5, "HSE06, relaxed": 11.4}, "range_in_decades": 0.9}, "400 °C": {"prefactor_THz": 430.0, "log10_of_the_rate_per_second": {"r²SCAN": 11.8, "HSE06": 11.8, "DD-PBE0": 11.8, "HISS": 11.4, "HSE06, relaxed": 12.1}, "range_in_decades": 0.7}}}, {"hop": "the vacancy moves", "saddles_on_the_way": 2, "at_the_highest": "a rearrangement on the way", "film's_change": {"furthest_move": "O by 2.09 Å", "move_over_0.5_Å": "3 O, 2 Sn, 2 Zn and 1 Ga", "bonds_broken": "3 Sn–O and 5 Zn–O", "bonds_made": "3 Sn–O and 3 Zn–O"}, "saddle": {"its_unstable_mode_moves_most": "O", "moving_O's_metals": "Ga at 1.82 Å (4 O), Sn at 2.09 Å (6 O)", "atoms_within_3.5_Å_of_the_moving_O_xyz": "O 0.00 0.00 0.00; Ga -0.05 -1.82 0.10; Sn 0.11 2.00 0.60; O 1.55 2.06 -0.84; Sn -2.09 0.69 -1.68; O -1.71 2.19 -0.34; O -1.75 -2.21 0.54; O 1.67 -2.24 0.71; Sn 2.41 -0.59 1.48; O 1.99 1.33 1.86; Zn 1.05 1.56 -2.68; Zn -2.85 -0.93 1.37; O -3.34 -0.17 -0.34; O -0.83 2.17 2.47; O -0.82 1.42 -3.01", "imaginary_wavenumber_cm⁻¹": 162}, "end": {"metals_about_the_emptied_site": "GaSnZn2"}, "end_over_the_start_eV": {"r²SCAN": -0.07, "HSE06": -0.06, "DD-PBE0": -0.04, "HISS": 0.02}, "barrier_eV": {"r²SCAN": 0.46, "HSE06": 0.49, "DD-PBE0": 0.52, "HISS": 0.6, "HSE06, relaxed": 0.49}, "barrier's_range_across_methods": {"eV": 0.14, "percent_of_their_mean": 27}, "zero-point_change_eV": -0.06, "rates": {"100 °C": {"prefactor_THz": 95.0, "log10_of_the_rate_per_second": {"r²SCAN": 7.8, "HSE06": 7.3, "DD-PBE0": 7.0, "HISS": 5.9, "HSE06, relaxed": 7.4}, "range_in_decades": 1.9}, "250 °C": {"prefactor_THz": 78.0, "log10_of_the_rate_per_second": {"r²SCAN": 9.5, "HSE06": 9.1, "DD-PBE0": 8.9, "HISS": 8.1, "HSE06, relaxed": 9.2}, "range_in_decades": 1.3}, "400 °C": {"prefactor_THz": 72.0, "log10_of_the_rate_per_second": {"r²SCAN": 10.4, "HSE06": 10.2, "DD-PBE0": 10.0, "HISS": 9.4, "HSE06, relaxed": 10.2}, "range_in_decades": 1.0}}, "notes": ["At the end, relaxing in HSE06 led to another structure, with a move of 0.6 Å, so that has no value."]}]}, {"charge": "0", "start": {"vacant_O_site_in_the_perfect_film": {"its_metals_(and_how_many_O_each_has)": "Ga at 1.95 Å (5 O), Sn at 2.03 Å (5 O), Sn at 2.07 Å (6 O)", "Bader_charge_e": -1.32, "electron's_potential_energy_over_the_mean_at_O_eV": -0.06}, "trapped_electrons": {"in_a_bond_or_lone_pair_whose_level_is_mixed_with_r²SCAN's_highest_valence_state,_or_lies_under_it": "Sn with 4 O (and gains 0.72 e), Ga with 3 O (and gains 0.51 e)", "closest_of_those_metals": "Sn–Ga at 2.60 Å, against 2.98 in the perfect film"}}, "search": "12 relaxations at neighbouring places, 16 NEBs and 15 saddles", "ionising": "It can give electrons to the conduction band. In r²SCAN the lowest such way found has its top 1.28 eV over the start. That is only an upper bound, and has no rate, since the band lies well over its true edge at this k-point. That way is lower than any hop that was found at this charge, so in r²SCAN it would probably ionise first.", "hops": [{"hop": "the vacancy moves", "saddles_on_the_way": 3, "film's_change": {"furthest_move": "O by 3.80 Å", "move_over_0.5_Å": "7 O, 7 Zn and 3 Sn", "bonds_broken": "1 Ga–O, 2 Sn–O and 10 Zn–O", "bonds_made": "2 Ga–O, 3 Sn–O and 7 Zn–O"}, "saddle": {"its_unstable_mode_moves_most": "O", "moving_O's_metals": "Zn at 1.90 Å (4 O), Zn at 1.95 Å (4 O), Sn at 2.30 Å (6 O)", "atoms_within_3.5_Å_of_the_moving_O_xyz": "O 0.00 0.00 0.00; Zn -1.37 -1.12 -0.68; Zn 0.67 -0.99 1.54; Sn 1.24 1.68 -0.98; O 0.37 2.24 0.92; Zn -1.50 1.93 0.79; O -0.43 1.81 -2.17; O -0.38 -2.47 -1.59; O 1.05 0.36 2.87; O -2.15 -0.46 -2.32; O -0.25 -2.59 2.06; Ga 1.25 -2.12 -2.31; O 2.90 -1.29 1.25", "imaginary_wavenumber_cm⁻¹": 165}, "end": {"trapped_electrons": {"of_the_highest_filled_level": "Sn with 4 O has 32% (and gains 0.88 e)"}, "metals_about_the_emptied_site": "Zn4"}, "end_over_the_start_eV": {"r²SCAN": 1.17, "HSE06": 1.18, "DD-PBE0": 1.19, "HISS": 1.2, "HSE06, relaxed": 1.18}, "barrier_eV": {"r²SCAN": 3.09, "HSE06": 3.36, "DD-PBE0": 3.5, "HISS": 3.89, "HSE06, relaxed": 3.26}, "barrier's_range_across_methods": {"eV": 0.79, "percent_of_their_mean": 23}, "zero-point_change_eV": -0.08, "rates": {"100 °C": {"prefactor_THz": 5600.0, "log10_of_the_rate_per_second": {"HSE06": -29.7, "DD-PBE0": -31.5, "HISS": -36.7, "HSE06, relaxed": -28.3}, "range_in_decades": 8.5}, "250 °C": {"prefactor_THz": 4600.0, "log10_of_the_rate_per_second": {"HSE06": -16.7, "DD-PBE0": -18.0, "HISS": -21.8, "HSE06, relaxed": -15.7}, "range_in_decades": 6.1}, "400 °C": {"prefactor_THz": 4200.0, "log10_of_the_rate_per_second": {"HSE06": -9.6, "DD-PBE0": -10.5, "HISS": -13.5, "HSE06, relaxed": -8.8}, "range_in_decades": 4.7}}, "notes": ["At the saddle, in r²SCAN, the highest filled level lies over the conduction edge or within 0.3 eV of it, so in a larger cell the band may take its electrons.", "Its prefactor is unusually large, as the modes are much softer at the saddle. The harmonic rate may be too high, or another of its saddles may limit it."]}], "notes": ["The search went on past any minimum in which its electrons stayed on the same two metals, or in the same lone pair of a Sn, Sb or Ge, and counted that as its own site."]}], "note_on_the_runs": "A run of rough relaxations has up to four, with the time of all and the steps of the longest.", "run_times": ["rough r²SCAN relaxations of a search, in our DFT code, 6 runs (164 atoms): 366 to 600 s each on 4 vCPUs (AMD EPYC).", "rough r²SCAN bands, with their saddles and descents, in our DFT code, 39 runs (164 atoms): 150 to 3,448 s each on 4 vCPUs (AMD EPYC, AMD EPYC 9755, Intel Xeon).", "r²SCAN saddle search and single point, in our DFT code, 5 runs (164 atoms): 319 to 695 s each on 8 vCPUs (Intel Xeon).", "single points in HSE06, DD-PBE0, HISS, with the search for lower states, in our DFT code, 8 runs (164 atoms): 42 to 102 s each on one H100.", "HSE06 saddle search and single point, in our DFT code, 4 runs (164 atoms): 31 to 64 s each on one H100.", "r²SCAN relaxation and single point, in our DFT code, 4 runs (164 atoms): 227 to 571 s each on 8 vCPUs (AMD EPYC, Intel Xeon).", "HSE06 relaxation and single point, in our DFT code, 4 runs (164 atoms): 21 to 24 s each on one H100.", "the whole cell's rough r²SCAN force constants, by finite differences, in our DFT code, 7 runs (164 atoms): 152 to 189 s each on one H100.", "single points in r²SCAN, HSE06, DD-PBE0, HISS, with the search for lower states, in our DFT code, 3 runs (164 atoms): 40 to 59 s each on one H100."]}